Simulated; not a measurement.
{"material": "Pm-3m LaAlO₃(110) on R-3 ZnSnF₆(01-12)", "family": "junctions of semiconductors and insulators", "design": {"substrate": "ZnSnF6", "film": "LaAlO3 Pm-3m", "fit": 1}, "method": "One abrupt interface between two stoichiometric slabs in vacuum, at 0 K, with the film strained to the substrate. Indices are on the axes of each space group's standard setting. Each crystal was relaxed beforehand in r²SCAN+rVV10 in VASP. The learned potential PET-MAD ranked its faces and endings, and with D3 chose the arrangement, and but for magnetic metals and some other magnets set the film's thinning and inner displacements and each slab's far face, which DFT holds as they are. r²SCAN+rVV10 in our DFT code (PAW, 480 eV, dipole correction) relaxed up to 6 Å on each side of the interface, and the same atoms of each slab alone, for up to three pairs of endings. The values are those of the pair with the highest work of separation less the cost of its two cuts, which is the potential's less what the bare slabs gain in DFT. Band edges are those of the unstrained bulk crystals in HSE06, plus any spin–orbit shift from r²SCAN in VASP, lined up by the atoms' potentials in each slab's middle, and followed to the interface along any field there.", "check_against_measurements": {"summary": "The valence offsets were compared with published measurements on 103 pairs, whatever face was measured, and the conduction offsets on 40, many of them derived from measured gaps. They were 0.91 and 0.93 eV off (root mean square). Half of the valence offsets were within 0.38 eV, but 19 missed by over 1 eV, and the worst by 3.9 eV. Sorted afterwards, those with a face that is said to be made neutral by a partly filled plane, or with a warning of a field, did no better than predicting no change, and those with a gap of over 6 eV were about 1.2 eV off. The work and the dipole are unchecked. About a fifth of the library was added after this comparison: most of its magnets, ordered alloys and semimetals, every crystal of over 24 atoms, and those with Pr, Nd or a noble gas.", "properties": {"valence offset": {"bar": "missed, with a mean error in a change of 0.92 eV, against a bar of 0.35 and 1.76 for predicting no change", "least_change_taken_as_resolved": "0.95 eV"}, "conduction offset": {"bar": "missed, with a mean error in a change of 0.70 eV, against a bar of 0.35 and 1.42 for predicting no change", "least_change_taken_as_resolved": "0.95 eV"}}}, "known_limit": "Our DFT code often warns that a k-mesh, which is shifted off Γ, lacks the crystal's symmetry. For 107 bulk crystals with that warning, the HSE06 gaps were within 0.1 eV of VASP's. Its effect on the slabs is untested.", "warnings": ["Nothing tests how far the two crystals would react in time, or whether this interface could be grown. Other faces, endings or oxygen contents can give very different values."], "caution": "Some of these results are doubtful; see the notes after them.", "substrate": {"formula": "ZnSnF6", "space_group": "R-3", "lattice_lengths_A": [5.0, 5.0, 13.991], "face": "(01-12)", "cells_in_the_ending": 1, "outer_planes_before_relaxing": "F, F₂ at 1.3 Å, ZnSn at 1.8 Å, F₂ at 2.4 Å (the cut goes through a plane of F₂, and leaves it partly filled, with F)", "on_the_relaxed_bare_face": "each element's outermost atom lies at a depth of 0.0 Å for F, 1.7 Å for Sn and 2.0 Å for Zn", "hse06_gap_eV": 6.33, "r2scan_rvv10_gap_without_spin_orbit_coupling_eV": 4.55, "spin_orbit_coupling_included": true, "bare_ionisation_energy_eV": 11.96, "bare_electron_affinity_eV": 5.64}, "film": {"formula": "LaAlO3", "space_group": "Pm-3m", "lattice_lengths_A": [3.775, 3.775, 3.775], "face": "(110)", "cells_in_the_ending": 1, "outer_planes_before_relaxing": "O, LaAlO at 1.3 Å, O₂ at 2.7 Å (the cut goes through a plane of O₂, and leaves it partly filled, with O)", "on_the_relaxed_bare_face": "each element's outermost atom lies at a depth of 0.0 Å for O, 0.9 Å for La and 1.0 Å for Al", "note": "The lattice lengths are the unstrained crystal's, and the bare levels the strained film's.", "hse06_gap_eV": 4.87, "r2scan_rvv10_gap_without_spin_orbit_coupling_eV": 4.0, "spin_orbit_coupling_included": true, "bare_ionisation_energy_eV": 7.39, "bare_electron_affinity_eV": 2.52}, "fit": "4 cells of LaAlO₃(110) on 3 of ZnSnF₆(01-12), with [1-10] along [01-1-1], in 82.3 Å² and 260 atoms; the film is strained by +2.7% and −0.7% in the plane and −0.1% along its normal", "values": {"valence_offset_eV": 3.05, "conduction_offset_eV": 1.6, "work_of_separation_J_per_m2": 1.41, "shortest_distance_across_A": 1.89, "interface_dipole_eV": -1.52, "alignment": "staggered (type II), with the lower conduction edge in ZnSnF₆ and the higher valence edge in LaAlO₃"}, "standard_errors": {}, "definitions": {"valence_offset_eV": "The film's valence edge less the substrate's.", "conduction_offset_eV": "The film's conduction edge less the substrate's.", "work_of_separation_J_per_m2": "The energy to part the interface into two relaxed slabs, with the film still strained.", "shortest_distance_across_A": "The shortest distance between an atom of the substrate and one of the film.", "interface_dipole_eV": "How far joining raises the film's levels against the substrate's, from where a common vacuum level puts them."}, "search": ["the learned potential PET-MAD, with D3's dispersion, relaxed 32 placings, and has a work of separation of 1.55 J/m² for this one", "ZnSnF₆ ends, before relaxing and in one cell of its face, in F, F₂ at 1.3 Å, ZnSn at 1.8 Å, F₂ at 2.4 Å (the cut goes through a plane of F₂, and leaves it partly filled, with F)", "LaAlO₃ ends, before relaxing and in one cell of its face, in O, LaAlO at 1.3 Å, O₂ at 2.7 Å (the cut goes through a plane of O₂, and leaves it partly filled, with O)"], "other_endings": [], "bonding": "shortest distance across 1.89 Å (O–Zn, the film's atom first); contacts within 1.17 times their covalent radii and 0.7 Å of both atoms' shortest: O–Zn 3.6 per nm² at 1.89–1.93 Å, Al–F 2.4 per nm² at 1.92–2.01 Å, La–F 4.9 per nm² at 2.62–2.85 Å", "structure": {"cell_A": [[0.0, 5.485, 0.0], [-15.0, 0.0, 0.0], [0.0, 0.0, 50.4]], "symbols": "F F F Zn Sn F F F F F F Zn Sn F F F F F F Zn Sn F F F F F F Zn Sn F F F F F F Zn Sn F F F F F F Zn Sn F F F F F F Zn Sn F F F F F F Zn Sn F F F F F F Zn Sn F F F F F F Zn Sn F F F F F F Zn Sn F F F F F F Zn Sn F F F F F F Zn Sn F F F F F F Zn Sn F F F F F F Zn Sn F F F O La Al O O O La Al O O O La Al O O O La Al O O O La Al O O O La Al O O O La Al O O O La Al O O O La Al O O O La Al O O O La Al O O O La Al O O O La Al O O O La Al O O O La Al O O O La Al O O O La Al O O O La Al O O O La Al O O O La Al O O O La Al O O O La Al O O O La Al O O O La Al O O O La Al O O O La Al O O O La Al O O O La Al O O", "substrate_atoms": 120, "positions_from_the_learned_potential_A": [[-6.79, 4.76, 6.83], [-8.51, 2.9, 8.08], [-9.15, 0.16, 8.14], [-4.99, 1.8, 8.77], [-7.52, 4.57, 8.57], [-5.96, 3.46, 9.16], [-6.63, 0.79, 9.17], [-8.17, 4.37, 10.45], [-9.21, 1.62, 10.59], [-5.87, 5.19, 11.82], [-6.59, 2.42, 11.83], [-7.5, 4.13, 12.38], [-5.0, 1.39, 12.38], [-8.39, 0.37, 12.92], [-9.13, 3.08, 12.93], [-5.74, 1.16, 14.2], [-6.76, 3.89, 14.24], [-8.37, 1.98, 15.51], [-9.11, 4.69, 15.52], [-5.0, 0.93, 16.06], [-7.5, 3.67, 16.06], [-5.89, 2.65, 16.6], [-6.63, 5.36, 16.61], [-8.24, 3.44, 17.88], [-9.26, 0.69, 17.92], [-5.87, 4.26, 19.2], [-6.61, 1.48, 19.2], [-7.52, 3.21, 19.65], [-5.01, 0.46, 19.74], [-8.36, 4.93, 20.26], [-9.12, 2.17, 20.27], [-5.74, 0.36, 21.6], [-6.7, 2.96, 21.47], [-8.36, 1.05, 22.66], [-9.23, 3.73, 22.61], [-9.7, 5.4, 23.61], [-7.64, 2.78, 23.16], [-6.25, 1.74, 24.09], [-6.84, 4.46, 23.75], [-8.48, 2.71, 25.09], [-1.79, 4.76, 6.83], [-3.51, 2.9, 8.08], [-4.15, 0.16, 8.14], [-14.99, 1.8, 8.77], [-2.52, 4.57, 8.57], [-0.96, 3.46, 9.16], [-1.63, 0.79, 9.17], [-3.17, 4.37, 10.45], [-4.21, 1.62, 10.59], [-0.87, 5.19, 11.82], [-1.59, 2.42, 11.83], [-2.5, 4.13, 12.38], [-0.0, 1.39, 12.38], [-3.39, 0.37, 12.92], [-4.13, 3.08, 12.93], [-0.74, 1.16, 14.2], [-1.76, 3.89, 14.24], [-3.37, 1.98, 15.51], [-4.11, 4.69, 15.52], [-0.0, 0.93, 16.06], [-2.5, 3.67, 16.06], [-0.89, 2.65, 16.6], [-1.63, 5.36, 16.61], [-3.24, 3.44, 17.88], [-4.26, 0.69, 17.92], [-0.87, 4.26, 19.2], [-1.61, 1.48, 19.2], [-2.51, 3.21, 19.7], [-15.0, 0.46, 19.75], [-3.4, 4.92, 20.31], [-4.1, 2.14, 20.3], [-0.61, 0.26, 21.68], [-1.82, 2.93, 21.66], [-3.58, 1.19, 22.9], [-4.53, 3.8, 22.58], [-5.12, 0.02, 23.51], [-2.93, 2.97, 23.28], [-1.55, 2.34, 24.58], [-2.27, 4.76, 23.61], [-4.14, 2.81, 25.0], [-11.79, 4.76, 6.83], [-13.51, 2.9, 8.08], [-14.15, 0.16, 8.14], [-9.99, 1.8, 8.77], [-12.52, 4.57, 8.57], [-10.96, 3.46, 9.16], [-11.63, 0.79, 9.17], [-13.17, 4.37, 10.45], [-14.21, 1.62, 10.59], [-10.87, 5.19, 11.82], [-11.59, 2.42, 11.83], [-12.5, 4.13, 12.38], [-10.0, 1.39, 12.38], [-13.39, 0.37, 12.92], [-14.13, 3.08, 12.93], [-10.74, 1.16, 14.2], [-11.76, 3.89, 14.24], [-13.37, 1.98, 15.51], [-14.11, 4.69, 15.52], [-10.0, 0.93, 16.06], [-12.5, 3.67, 16.06], [-10.89, 2.65, 16.6], [-11.63, 5.36, 16.61], [-13.24, 3.44, 17.88], [-14.26, 0.69, 17.92], [-10.87, 4.26, 19.2], [-11.61, 1.48, 19.2], [-12.5, 3.2, 19.65], [-9.99, 0.46, 19.74], [-13.42, 4.89, 20.33], [-14.13, 2.14, 20.33], [-10.64, 0.26, 21.59], [-11.82, 2.78, 21.48], [-13.64, 1.25, 23.44], [-14.06, 3.83, 23.21], [-0.27, 5.38, 23.61], [-12.38, 2.76, 23.32], [-10.77, 1.7, 23.87], [-11.44, 4.42, 23.63], [-12.44, 2.77, 25.34], [-12.23, 0.2, 43.57], [-10.35, 1.18, 42.61], [-12.23, 4.15, 42.52], [-10.35, 3.83, 42.69], [-12.23, 2.55, 41.38], [-12.23, 5.22, 41.06], [-10.36, 3.92, 39.89], [-12.23, 1.22, 39.91], [-10.35, 1.25, 39.91], [-12.23, 5.4, 38.5], [-12.23, 2.64, 38.62], [-10.35, 1.22, 37.24], [-12.23, 3.96, 37.24], [-10.35, 3.96, 37.24], [-12.23, 2.59, 35.91], [-12.23, 5.33, 35.91], [-10.35, 3.96, 34.57], [-12.23, 1.22, 34.57], [-10.35, 1.22, 34.57], [-12.23, 5.33, 33.24], [-12.23, 2.59, 33.24], [-10.35, 1.22, 31.91], [-12.23, 3.96, 31.91], [-10.35, 3.96, 31.91], [-12.2, 2.64, 30.58], [-12.24, 5.43, 30.71], [-10.34, 3.92, 29.23], [-12.22, 1.21, 29.31], [-10.33, 1.2, 29.28], [-12.26, 5.18, 28.21], [-12.21, 2.49, 27.92], [-10.43, 1.21, 26.57], [-12.25, 4.08, 26.71], [-10.39, 3.85, 26.71], [-12.28, 0.13, 25.75], [-0.98, 0.2, 43.57], [-14.1, 1.18, 42.61], [-0.98, 4.15, 42.52], [-14.1, 3.83, 42.69], [-0.98, 2.55, 41.38], [-0.98, 5.22, 41.06], [-14.11, 3.92, 39.89], [-0.98, 1.22, 39.91], [-14.1, 1.25, 39.91], [-0.98, 5.4, 38.5], [-0.98, 2.64, 38.62], [-14.1, 1.22, 37.24], [-0.98, 3.96, 37.24], [-14.1, 3.96, 37.24], [-0.98, 2.59, 35.91], [-0.98, 5.33, 35.91], [-14.1, 3.96, 34.57], [-0.98, 1.22, 34.57], [-14.1, 1.22, 34.57], [-0.98, 5.33, 33.24], [-0.98, 2.59, 33.24], [-14.1, 1.22, 31.91], [-0.98, 3.96, 31.91], [-14.1, 3.96, 31.91], [-1.02, 2.63, 30.55], [-0.99, 5.39, 30.65], [-14.09, 3.93, 29.29], [-0.99, 1.23, 29.27], [-14.12, 1.3, 29.31], [-0.92, 5.32, 28.06], [-1.08, 2.53, 27.79], [-14.04, 1.2, 26.69], [-0.93, 4.11, 26.72], [-14.12, 3.83, 26.8], [-0.71, 5.46, 25.46], [-4.73, 0.2, 43.57], [-2.85, 1.18, 42.61], [-4.73, 4.15, 42.52], [-2.85, 3.83, 42.69], [-4.73, 2.55, 41.38], [-4.73, 5.22, 41.06], [-2.86, 3.92, 39.89], [-4.73, 1.22, 39.91], [-2.85, 1.25, 39.91], [-4.73, 5.4, 38.5], [-4.73, 2.64, 38.62], [-2.85, 1.22, 37.24], [-4.73, 3.96, 37.24], [-2.85, 3.96, 37.24], [-4.73, 2.59, 35.91], [-4.73, 5.33, 35.91], [-2.85, 3.96, 34.57], [-4.73, 1.22, 34.57], [-2.85, 1.22, 34.57], [-4.73, 5.33, 33.24], [-4.73, 2.59, 33.24], [-2.85, 1.22, 31.91], [-4.73, 3.96, 31.91], [-2.85, 3.96, 31.91], [-4.72, 2.64, 30.5], [-4.73, 5.39, 30.63], [-2.87, 3.96, 29.23], [-4.73, 1.2, 29.22], [-2.87, 1.19, 29.24], [-4.77, 5.24, 27.99], [-4.69, 2.48, 27.68], [-2.84, 1.11, 26.54], [-4.7, 4.04, 26.55], [-2.78, 4.13, 26.69], [-4.72, 0.02, 25.4], [-8.48, 0.2, 43.57], [-6.6, 1.18, 42.61], [-8.48, 4.15, 42.52], [-6.6, 3.83, 42.69], [-8.48, 2.55, 41.38], [-8.48, 5.22, 41.06], [-6.61, 3.92, 39.89], [-8.48, 1.22, 39.91], [-6.6, 1.25, 39.91], [-8.48, 5.4, 38.5], [-8.48, 2.64, 38.62], [-6.6, 1.22, 37.24], [-8.48, 3.96, 37.24], [-6.6, 3.96, 37.24], [-8.48, 2.59, 35.91], [-8.48, 5.33, 35.91], [-6.6, 3.96, 34.57], [-8.48, 1.22, 34.57], [-6.6, 1.22, 34.57], [-8.48, 5.33, 33.24], [-8.48, 2.59, 33.24], [-6.6, 1.22, 31.91], [-8.48, 3.96, 31.91], [-6.6, 3.96, 31.91], [-8.46, 2.59, 30.56], [-8.44, 5.34, 30.59], [-6.63, 3.92, 29.18], [-8.47, 1.21, 29.23], [-6.59, 1.26, 29.21], [-8.45, 5.3, 27.94], [-8.45, 2.55, 27.82], [-6.65, 1.11, 26.54], [-8.53, 4.04, 26.54], [-6.6, 3.93, 26.57], [-8.75, 5.46, 25.34]], "relaxed_positions_A": [[-6.79, 4.76, 6.83], [-8.51, 2.9, 8.08], [-9.15, 0.16, 8.14], [-4.99, 1.8, 8.77], [-7.52, 4.57, 8.57], [-5.96, 3.46, 9.16], [-6.63, 0.79, 9.17], [-8.17, 4.37, 10.45], [-9.21, 1.62, 10.59], [-5.87, 5.19, 11.82], [-6.59, 2.42, 11.83], [-7.5, 4.13, 12.38], [-5.0, 1.39, 12.38], [-8.39, 0.37, 12.92], [-9.13, 3.08, 12.93], [-5.74, 1.16, 14.2], [-6.76, 3.89, 14.24], [-8.37, 1.98, 15.51], [-9.11, 4.69, 15.52], [-5.0, 0.93, 16.06], [-7.5, 3.67, 16.06], [-5.89, 2.65, 16.6], [-6.63, 5.36, 16.61], [-8.24, 3.44, 17.88], [-9.26, 0.69, 17.92], [-5.87, 4.26, 19.2], [-6.61, 1.48, 19.2], [-7.51, 3.21, 19.68], [-5.01, 0.46, 19.75], [-8.35, 4.95, 20.22], [-9.14, 2.18, 20.24], [-5.74, 0.35, 21.59], [-6.73, 2.93, 21.49], [-8.41, 1.06, 22.67], [-9.21, 3.76, 22.61], [-9.68, 5.38, 23.73], [-7.65, 2.77, 23.2], [-6.25, 1.72, 24.09], [-6.82, 4.45, 23.73], [-8.48, 2.72, 25.1], [-1.79, 4.76, 6.83], [-3.51, 2.9, 8.08], [-4.15, 0.16, 8.14], [-14.99, 1.8, 8.77], [-2.52, 4.57, 8.57], [-0.96, 3.46, 9.16], [-1.63, 0.79, 9.17], [-3.17, 4.37, 10.45], [-4.21, 1.62, 10.59], [-0.87, 5.19, 11.82], [-1.59, 2.42, 11.83], [-2.5, 4.13, 12.38], [0.0, 1.39, 12.38], [-3.39, 0.37, 12.92], [-4.13, 3.08, 12.93], [-0.74, 1.16, 14.2], [-1.76, 3.89, 14.24], [-3.37, 1.98, 15.51], [-4.11, 4.69, 15.52], [0.0, 0.93, 16.06], [-2.5, 3.67, 16.06], [-0.89, 2.65, 16.6], [-1.63, 5.36, 16.61], [-3.24, 3.44, 17.88], [-4.26, 0.69, 17.92], [-0.87, 4.26, 19.2], [-1.61, 1.48, 19.2], [-2.5, 3.21, 19.73], [-15.0, 0.46, 19.76], [-3.39, 4.94, 20.28], [-4.12, 2.15, 20.26], [-0.58, 0.25, 21.67], [-1.86, 2.9, 21.65], [-3.61, 1.2, 22.87], [-4.5, 3.83, 22.57], [-5.1, 0.01, 23.57], [-2.93, 2.96, 23.31], [-1.54, 2.31, 24.54], [-2.21, 4.75, 23.55], [-4.11, 2.83, 25.0], [-11.79, 4.76, 6.83], [-13.51, 2.9, 8.08], [-14.15, 0.16, 8.14], [-9.99, 1.8, 8.77], [-12.52, 4.57, 8.57], [-10.96, 3.46, 9.16], [-11.63, 0.79, 9.17], [-13.17, 4.37, 10.45], [-14.21, 1.62, 10.59], [-10.87, 5.19, 11.82], [-11.59, 2.42, 11.83], [-12.5, 4.13, 12.38], [-10.0, 1.39, 12.38], [-13.39, 0.37, 12.92], [-14.13, 3.08, 12.93], [-10.74, 1.16, 14.2], [-11.76, 3.89, 14.24], [-13.37, 1.98, 15.51], [-14.11, 4.69, 15.52], [-10.0, 0.93, 16.06], [-12.5, 3.67, 16.06], [-10.89, 2.65, 16.6], [-11.63, 5.36, 16.61], [-13.24, 3.44, 17.88], [-14.26, 0.69, 17.92], [-10.87, 4.26, 19.2], [-11.61, 1.48, 19.2], [-12.5, 3.2, 19.68], [-10.0, 0.47, 19.76], [-13.4, 4.91, 20.29], [-14.15, 2.16, 20.29], [-10.68, 0.26, 21.56], [-11.85, 2.77, 21.5], [-13.63, 1.24, 23.41], [-14.05, 3.81, 23.2], [-0.23, 5.37, 23.68], [-12.37, 2.75, 23.35], [-10.74, 1.7, 23.86], [-11.42, 4.42, 23.6], [-12.43, 2.78, 25.36], [-12.21, 0.2, 43.64], [-10.34, 1.18, 42.68], [-12.21, 4.15, 42.6], [-10.34, 3.84, 42.76], [-12.21, 2.55, 41.46], [-12.21, 5.22, 41.13], [-10.34, 3.93, 39.96], [-12.21, 1.22, 39.98], [-10.34, 1.25, 39.99], [-12.21, 5.4, 38.58], [-12.21, 2.64, 38.7], [-10.34, 1.22, 37.31], [-12.21, 3.96, 37.31], [-10.34, 3.96, 37.31], [-12.21, 2.59, 35.98], [-12.21, 5.33, 35.98], [-10.34, 3.96, 34.65], [-12.21, 1.22, 34.65], [-10.34, 1.22, 34.65], [-12.21, 5.33, 33.31], [-12.21, 2.59, 33.31], [-10.34, 1.22, 31.98], [-12.21, 3.96, 31.98], [-10.34, 3.96, 31.98], [-12.18, 2.65, 30.62], [-12.23, 5.42, 30.75], [-10.32, 3.93, 29.3], [-12.2, 1.22, 29.36], [-10.32, 1.2, 29.32], [-12.24, 5.2, 28.24], [-12.19, 2.49, 27.95], [-10.4, 1.22, 26.65], [-12.23, 4.09, 26.75], [-10.37, 3.86, 26.75], [-12.25, 0.14, 25.77], [-0.96, 0.2, 43.64], [-14.09, 1.18, 42.68], [-0.96, 4.15, 42.6], [-14.09, 3.84, 42.76], [-0.96, 2.55, 41.46], [-0.96, 5.22, 41.13], [-14.09, 3.93, 39.96], [-0.96, 1.22, 39.98], [-14.09, 1.25, 39.99], [-0.96, 5.4, 38.58], [-0.96, 2.64, 38.7], [-14.09, 1.22, 37.31], [-0.96, 3.96, 37.31], [-14.09, 3.96, 37.31], [-0.96, 2.59, 35.98], [-0.96, 5.33, 35.98], [-14.09, 3.96, 34.65], [-0.96, 1.22, 34.65], [-14.09, 1.22, 34.65], [-0.96, 5.33, 33.31], [-0.96, 2.59, 33.31], [-14.09, 1.22, 31.98], [-0.96, 3.96, 31.98], [-14.09, 3.96, 31.98], [-1.01, 2.64, 30.6], [-0.97, 5.38, 30.7], [-14.07, 3.94, 29.36], [-0.98, 1.23, 29.33], [-14.1, 1.3, 29.36], [-0.9, 5.33, 28.11], [-1.06, 2.53, 27.83], [-14.02, 1.2, 26.74], [-0.91, 4.11, 26.77], [-14.11, 3.83, 26.83], [-0.71, 5.46, 25.5], [-4.71, 0.2, 43.64], [-2.84, 1.18, 42.68], [-4.71, 4.15, 42.6], [-2.84, 3.84, 42.76], [-4.71, 2.55, 41.46], [-4.71, 5.22, 41.13], [-2.84, 3.93, 39.96], [-4.71, 1.22, 39.98], [-2.84, 1.25, 39.99], [-4.71, 5.4, 38.58], [-4.71, 2.64, 38.7], [-2.84, 1.22, 37.31], [-4.71, 3.96, 37.31], [-2.84, 3.96, 37.31], [-4.71, 2.59, 35.98], [-4.71, 5.33, 35.98], [-2.84, 3.96, 34.65], [-4.71, 1.22, 34.65], [-2.84, 1.22, 34.65], [-4.71, 5.33, 33.31], [-4.71, 2.59, 33.31], [-2.84, 1.22, 31.98], [-4.71, 3.96, 31.98], [-2.84, 3.96, 31.98], [-4.7, 2.64, 30.55], [-4.72, 5.38, 30.68], [-2.85, 3.96, 29.3], [-4.71, 1.2, 29.28], [-2.85, 1.19, 29.27], [-4.76, 5.25, 28.03], [-4.66, 2.48, 27.71], [-2.81, 1.12, 26.61], [-4.68, 4.05, 26.6], [-2.76, 4.12, 26.73], [-4.69, 0.02, 25.44], [-8.46, 0.2, 43.64], [-6.59, 1.18, 42.68], [-8.46, 4.15, 42.6], [-6.59, 3.84, 42.76], [-8.46, 2.55, 41.46], [-8.46, 5.22, 41.13], [-6.59, 3.93, 39.96], [-8.46, 1.22, 39.98], [-6.59, 1.25, 39.99], [-8.46, 5.4, 38.58], [-8.46, 2.64, 38.7], [-6.59, 1.22, 37.31], [-8.46, 3.96, 37.31], [-6.59, 3.96, 37.31], [-8.46, 2.59, 35.98], [-8.46, 5.33, 35.98], [-6.59, 3.96, 34.65], [-8.46, 1.22, 34.65], [-6.59, 1.22, 34.65], [-8.46, 5.33, 33.31], [-8.46, 2.59, 33.31], [-6.59, 1.22, 31.98], [-8.46, 3.96, 31.98], [-6.59, 3.96, 31.98], [-8.45, 2.6, 30.61], [-8.42, 5.34, 30.64], [-6.6, 3.93, 29.26], [-8.45, 1.21, 29.29], [-6.57, 1.27, 29.26], [-8.42, 5.31, 27.99], [-8.43, 2.54, 27.86], [-6.62, 1.13, 26.61], [-8.51, 4.05, 26.6], [-6.58, 3.91, 26.59], [-8.71, 5.47, 25.39]], "largest_force_eV_per_A": 0.073}, "notes_on_the_results": {"warnings": ["ZnSnF₆'s bare levels, and so the dipole, are those of its partly filled plane, and may be far from a real surface's. So may the line-up, where the crystals hardly bond.", "LaAlO₃'s bare levels, and so the dipole, are those of its partly filled plane, and may be far from a real surface's. So may the line-up, where the crystals hardly bond.", "The crystals have begun to react or mix, and the values include that. These atoms have lost at least half of their shortest bonds to their own crystal, and are bonded to the other: 1 F of ZnSnF₆ (from Zn to La)."]}, "run_times": ["structure search with the learned potential PET-MAD and D3 (260 atoms): 779 s on 16 vCPUs (AMD EPYC).", "r²SCAN+rVV10 potentials and edges of a bulk crystal in our DFT code, 2 runs (5 to 8 atoms): 4 s each on 16 vCPUs (AMD EPYC).", "HSE06 band edges of a bulk crystal in our DFT code, 2 runs (5 to 8 atoms): 5 to 13 s each on 16 vCPUs (AMD EPYC).", "r²SCAN+rVV10 relaxation of a slab in our DFT code, 3 runs (120 to 260 atoms): 134 to 2,374 s each on 16 vCPUs (AMD EPYC, Intel Xeon).", "r²SCAN+rVV10 single point of a slab in our DFT code, 3 runs (120 to 260 atoms): 51 to 462 s each on 16 vCPUs (AMD EPYC, Intel Xeon)."]}